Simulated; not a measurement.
{"property": "segregation of a dopant, solute or vacancy to a planar fault", "host": "InP", "host_structure": "zinc-blende", "fault": "coherent twin boundary on (1 1 1)", "guest": "Fe on a site of In, neutral", "series": ["Guests on sites of In at the coherent twin boundary on (1 1 1) in zinc-blende InP"], "definition": "A segregation energy is that of the cell with the guest at a site, less that with it at the reference, 8.2 Å from the fault's middle. A negative one means that the fault binds the guest. The twin is a rotated one, which keeps the crystal's polarity. The record is for this charge alone, which needn't be the stable one.", "method": "r²SCAN in VASP 6.6.1, with plane waves and PAW, in a fixed periodic cell of 240 sites, in which the faults lie 17 Å apart and the guest 14.6 Å from its images. The learned potential PET-MAD, which knows no charge, relaxed 20 starts, with the guest or its neighbours pushed off each site. r²SCAN relaxed every atom, from each ideal site, shaken and without symmetry. It took the PAW files P, In and Fe, and our own optimiser moved the atoms. Any Bader charges are critic2's, on VASP's grid, and any moments are within the PAW spheres. The plane waves had a cutoff of 350 eV, with Gaussian smearing of 0.01 eV, and energies are taken to zero width. The k-mesh was 2×2×1, shifted off Γ. Each final structure was run with and without spin, unless it had closed shells and a gap of over 0.4 eV, and the lower state kept. HSE06 and PBEsol repeated the main sites as single points on r²SCAN's structures, at 350 and 350 eV. The structures were scaled by 0.998 for PBEsol, which brings the pure host to that functional's own volume. HSE06 began from r²SCAN's spin, at the one k-point (¼, ¼, ¼) and with a coarser grid for the orbitals, and its energies add r²SCAN's change from those to its own mesh and grid. There is no spin–orbit coupling, and no vibration or temperature. Neighbours are listed out to 3.14 Å, or to 1.22 times the nearest one's distance if that is more. The clean fault's and the perfect crystal's values are from smaller cells, with their own meshes and cutoffs.", "known_errors": "No segregation energy has been checked against a measurement. Wider or longer cells moved ten guests' energies by 0.003 eV (3%) on average, and at most by 0.019. A search with about three times the starts, and harder shakes, changed one of 32 cases drawn at random by over 0.01 eV: an interstitial H, by 0.08. None of those guests had a lone pair. Any checks and tests that are quoted were made in another program, our DFT code, on like cells. On 33 cases in semiconductors, the two programs' segregation energies differed on average by 0.005 eV (2%) in r²SCAN and 0.004 (2%) in HSE06, and at most by 0.04 of 1.5 eV.", "segregation_energy_on_the_site_nearest_the_fault's_middle_eV": {"r2SCAN": -0.004, "HSE06": -0.006, "PBEsol": -0.008}, "agreement": "Every method is within 0.01 of zero.", "sites": [{"height_ang": -1.29, "segregation_energy_eV": {"r2SCAN": -0.004, "HSE06": -0.006, "PBEsol": -0.008}, "r2SCAN": {"without_the_guest": {"stacking": "hexagonal", "neighbours_ang": "3 P at 2.576, 1 P at 2.582"}, "neighbours_ang": "1 P at 2.373, 3 P at 2.379", "move_off_the_site_ang": 0.01, "bader_charge_e": 0.9, "moment_muB": 3.6, "gap_on_a_mesh_that_misses_the_band_edges_eV": 0.9}}, {"height_ang": 2.15, "segregation_energy_eV": {"r2SCAN": 0.005, "HSE06": 0.0, "PBEsol": 0.007}, "r2SCAN": {"without_the_guest": {"stacking": "cubic", "neighbours_ang": "4 P at 2.574"}, "neighbours_ang": "1 P at 2.372, 3 P at 2.377", "move_off_the_site_ang": 0.0, "bader_charge_e": 0.9, "moment_muB": 3.6, "gap_on_a_mesh_that_misses_the_band_edges_eV": 0.89}}, {"height_ang": -4.73, "segregation_energy_eV": {"r2SCAN": -0.001}, "r2SCAN": {"without_the_guest": {"stacking": "cubic", "neighbours_ang": "4 P at 2.575"}, "neighbours_ang": "4 P at 2.375", "move_off_the_site_ang": 0.01, "bader_charge_e": 0.9, "moment_muB": 3.6, "gap_on_a_mesh_that_misses_the_band_edges_eV": 0.88}}, {"height_ang": 5.58, "segregation_energy_eV": {"r2SCAN": 0.002}, "r2SCAN": {"without_the_guest": {"stacking": "cubic", "neighbours_ang": "4 P at 2.575"}, "neighbours_ang": "4 P at 2.375", "move_off_the_site_ang": 0.01, "bader_charge_e": 0.9, "moment_muB": 3.6, "gap_on_a_mesh_that_misses_the_band_edges_eV": 0.89}}, {"height_ang": -8.16, "role": "the reference", "stands_at_eV": 0.0, "r2SCAN": {"without_the_guest": {"stacking": "cubic", "neighbours_ang": "4 P at 2.575"}, "neighbours_ang": "4 P at 2.375", "move_off_the_site_ang": 0.01, "bader_charge_e": 0.9, "moment_muB": 3.6, "gap_on_a_mesh_that_misses_the_band_edges_eV": 0.89}}], "change_in_the_fault's_energy_for_each_percent_of_those_sites_mJ_per_m2": {"about": "It's an estimate for dilute guests spread at random, with no segregation. One part sums the energies on the 3 atomic planes of In nearest the fault, and is uncertain by about 0.2, from the reference alone. The other is from the fault's own stress, as each per cent changes the lattice by −0.095%, taken as alike along all axes.", "r2SCAN": -0.2, "its_parts": {"from_the_sites": 0.0, "from_the_lattice": -0.2}}, "relaxation_volume_at_the_reference_from_the_cell's_pressure_r2SCAN_ang3": -14.9, "clean_fault_r2SCAN": {"energy_mJ_per_m2": 8.3, "expansion_along_the_normal_ang": 0.007, "volume_for_each_site_ang3": 26.29}, "perfect_crystal_r2SCAN": {"space_group": "F-43m (216)", "unstrained_cell_to_which_the_indices_refer": {"a_ang": 5.946, "b_ang": 5.946, "c_ang": 5.946, "alpha": 90.0, "beta": 90.0, "gamma": 90.0}, "bulk_modulus_at_fixed_shape_and_sites_GPa": 70, "unstrained_gap_on_its_own_denser_mesh_eV": 0.94}, "structures_r2SCAN": {"about": "The atoms are those nearest the guest, in Å from it, with z along the fault's normal.", "cell_ang": [[12.614, -7.283, 0.0], [0.0, 14.566, 0.0], [0.0, 0.0, 34.347]], "at_a_height_of_-1.29_ang": ["Fe 0.000 0.000 0.000", "P -0.001 0.001 2.373", "P 1.940 1.122 -0.800", "P 0.000 -2.240 -0.800", "P -1.940 1.121 -0.800", "In 2.069 1.197 3.386", "In -0.001 -2.390 3.387", "In -2.071 1.197 3.387", "In 2.075 -3.594 -0.013", "In 4.151 0.001 -0.013", "In -2.076 -3.594 -0.013", "In 2.077 1.201 -3.389", "In 2.075 3.597 -0.013", "In -0.001 -2.398 -3.389", "In -4.152 0.001 -0.013", "In -2.076 3.597 -0.013", "In -2.080 1.202 -3.389"], "at_the_reference": ["Fe 0.000 0.000 0.000", "P -1.939 1.121 -0.784", "P 0.002 -0.003 2.374", "P 1.945 1.119 -0.783", "P 0.003 -2.244 -0.784", "In -2.073 1.197 -3.375", "In 2.084 1.196 -3.374", "In 0.006 -2.402 -3.374", "In 0.003 2.386 3.389", "In -2.066 -1.198 3.388", "In 2.072 -1.198 3.387", "In -4.150 0.001 -0.001", "In -2.076 3.593 0.000", "In 2.086 3.591 0.001", "In -2.068 -3.601 0.000", "In 4.155 0.001 0.000", "In 2.076 -3.601 -0.001"]}, "run_times": ["r²SCAN relaxation of the perfect crystal, in VASP (2 atoms): 128 s on 16 vCPUs (AMD EPYC).", "r²SCAN relaxation of a fault, with single points of it and of the perfect crystal, in VASP (20 atoms): 197 s on 32 vCPUs (AMD EPYC).", "a search of a guest's sites and forms on the learned potential PET-MAD (240 atoms): 133 s on 16 vCPUs (AMD EPYC).", "r²SCAN runs of the wide cell without a guest, in VASP, 2 runs (240 atoms): 711 to 3,933 s each on 32 vCPUs (AMD EPYC, Intel Xeon).", "r²SCAN relaxation and single point of a guest at one site, in VASP, 5 runs (240 atoms): 10,142 to 17,004 s each on 32 vCPUs (AMD EPYC).", "HSE06 single points on r²SCAN's structures, in VASP, 3 runs (240 atoms): 9,938 to 14,173 s each on 32 vCPUs (AMD EPYC).", "PBEsol search for the perfect crystal's volume, in VASP (2 atoms): 20 s on 16 vCPUs (AMD EPYC).", "PBEsol single points on r²SCAN's structures, in VASP, 3 runs (240 atoms): 2,945 to 3,246 s each on 32 vCPUs (AMD EPYC)."]}